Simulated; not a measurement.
{"title": "Diffusion of Si through hexagonal NbN, as an interstitial", "series": ["Guests in hexagonal NbN, between the sites", "Si in conducting nitrides, between the sites"], "method": "Plane-wave PAW DFT in our DFT code, in a neutral periodic cell of the ideal crystal, of fixed size, at 0 K, with no zero-point energy or spin–orbit coupling. The learned potential PET-OMat-S 1.0 proposed starting structures, and gives none of the values. r²SCAN relaxed them with quicker settings: a 2×2×2 k-mesh, a smearing of 0.2 eV, coarser grids, larger cores for a host's late metals, and plane waves that fade out around 390 eV. r²SCAN's energies are single points at those structures, on a 6×6×6 mesh (interpolated from a coarser one) with that cutoff at 510 eV and a search for lower electronic and magnetic states, and are extrapolated from a smearing of 0.1 eV to none. PBEsol, RPBE and optB86b-vdW gave single points on the coarse mesh, with spin only where r²SCAN has moments and with those structures stretched to each one's own lattice, and take r²SCAN's correction for the mesh. HSE06 did likewise at r²SCAN's lattice, for r²SCAN's lowest form and highest saddle alone, though a hybrid on so coarse a mesh is unreliable in a conductor.", "search": "The potential found 7 forms and tried 59 paths between them. r²SCAN then made 30 relaxations, screened the saddles that could matter by single points, and made 29 climbing-image elastic bands, from bent starts. No saddle's vibrations were calculated. The search lets the guest push out a host atom that stays near, but adds no other defect to the ideal crystal. This is diffusion through the perfect lattice, while in a real film grain boundaries are often much faster.", "definitions": "The migration barrier is the highest saddle of the lowest path found on which the guest can travel without end, over the defect's lowest form. The highest saddle over the guest's own element is the solution energy plus the barrier. The guest comes from diamond-cubic Si. A relaxation volume is by how much the defect would swell the crystal at a fixed shape (which the bulk modulus also assumes), and directions are on the conventional cell's three axes.", "known_errors": "Interstitials' barriers in compounds haven't been checked against measurements. In tests, a final mesh 1.6 times as dense moved 9 barriers by 0.01 eV on average (0.4% of their size, and 0.03 eV at most), and 21 vacancies' formation energies by 0.03 eV on average (1.4% of their size, and 0.13 eV at most). Cells of twice the size moved 14 barriers by 0.09 eV on average (3.0% of their size, and 0.39 eV at most), and 12 vacancies' formation energies by 0.07 eV on average (2.3% of their size, and 0.29 eV at most). VASP in our DFT code's place moved 7 barriers by 0.01 eV on average (0.3% of their size, and 0.02 eV at most), and 4 vacancies' formation energies by 0.01 eV on average (0.3% of their size, and 0.02 eV at most). The search can miss a lower path or form. Of 53 routes that a test searched again, twice as hard and with other potentials, 4 ended with a saddle or a resting form over 0.1 eV lower, and 2 with one that much higher, by up to 23% of the barrier. ", "host": {"name": "hexagonal NbN", "structure": "WC type", "space_group": "P-6m2 (187)", "r²SCAN lattice constants, Å": [2.953, 2.953, 2.876], "r²SCAN bulk modulus, GPa": 332, "supercell": "128 sites, at least 11.5 Å from their images", "formation energy, eV per atom": {"r²SCAN": -1.33, "PBEsol": -1.33, "RPBE": -0.95, "optB86b-vdW": -1.34}, "r²SCAN mean Bader charges, e": {"Nb": 1.59, "N": -1.59}, "r²SCAN chemical potentials, in eV from the pure elements'": {"Nb-rich": {"Nb": 0.0, "N": -2.66}, "N-rich": {"Nb": -2.66, "N": 0.0}}}, "values": {"migration barrier, eV": {"r²SCAN": 2.1, "PBEsol": 1.9, "RPBE": 1.69, "optB86b-vdW": 1.82, "HSE06": 1.84}, "solution energy, eV": {"r²SCAN": 8.37, "PBEsol": 8.11, "RPBE": 7.98, "optB86b-vdW": 8.2}, "highest saddle over the guest's own element, eV": {"r²SCAN": 10.47, "PBEsol": 10.01, "RPBE": 9.68, "optB86b-vdW": 10.02}, "directions": "That barrier is for travel within the (0 0 1) plane or any equivalent.", "migration barrier in all three dimensions (an upper bound), eV": {"r²SCAN": 2.96, "PBEsol": 2.95, "RPBE": 2.64, "optB86b-vdW": 2.8}, "agreement": "r²SCAN, PBEsol, RPBE and optB86b-vdW put the migration barrier from 1.69 to 2.10 eV, a spread of 20% of r²SCAN's value."}, "rates": {"about": "Each is log₁₀ of a rate in s⁻¹, as ν exp(−E/kT) with that functional's energy. ν is 7 THz, the frequency in a sine-shaped well of the limiting hop's r²SCAN height, length and mass. That leaves out the entropy and the number of equivalent hops, which can add two or more decades, and an error of 0.1 eV is 0.75 decades at 400 °C.", "one interstitial's passages over the highest saddle": {"100 °C": {"r²SCAN": -15.6, "PBEsol": -12.8, "RPBE": -10.0, "optB86b-vdW": -11.8}, "400 °C": {"r²SCAN": -2.9, "PBEsol": -1.4, "RPBE": 0.2, "optB86b-vdW": -0.8}, "800 °C": {"r²SCAN": 3.0, "PBEsol": 3.9, "RPBE": 4.9, "optB86b-vdW": 4.3}}}, "the lowest form, in r²SCAN": {"form": "The guest lies off the sites, 1.7 Å from the nearest.", "guest's nearest atoms' distances, Å": {"N": [1.77, 1.77, 1.77]}, "guest's Bader charge, e": 1.49, "guest's Bader volume, Å³": 6.7, "guest's moment, μB": 0.0, "relaxation volume, Å³": 14.9, "atoms around the guest (x y z from it, Å)": "N 0.00 -1.77 0.00; N -1.53 0.89 0.00; N 1.53 0.88 0.00; Nb -1.58 -0.91 1.53; Nb 1.58 -0.91 1.53; Nb 0.00 1.82 1.53; Nb -1.58 -0.91 -1.53; Nb 0.00 1.82 -1.53; Nb 1.58 -0.91 -1.53; N -1.49 0.86 2.90; N 0.00 -1.72 2.91; N 1.49 0.86 2.91; N -1.49 0.86 -2.91; N 0.00 -1.72 -2.91; N 1.49 0.86 -2.91; N -2.96 -1.71 0.00; N 0.00 3.42 0.00; N 2.96 -1.71 0.00"}, "the highest saddle, in r²SCAN": {"on a hop in which": "the guest moves 2.35 Å", "guest's nearest atoms' distances, Å": {"N": [1.59]}, "guest's Bader charge, e": 0.97, "guest's Bader volume, Å³": 9.4, "guest's moment, μB": 0.0, "relaxation volume, Å³": 19.5, "atoms around the guest (x y z from it, Å)": "N 1.38 -0.80 0.00; Nb -1.23 0.71 1.65; Nb -1.23 0.71 -1.65; N -1.06 2.34 0.00; N -2.56 -0.26 0.00; Nb 2.07 0.55 -1.48; Nb 2.07 0.55 1.48; Nb 0.56 -2.07 -1.48; Nb 0.56 -2.07 1.48; N 0.51 -0.30 -2.93; N 0.51 -0.30 2.93; N 2.01 2.23 0.00; N -0.93 -2.86 0.00; Nb 0.49 3.11 -1.44; Nb 0.49 3.11 1.44; Nb -2.45 -1.98 -1.44; Nb -2.45 -1.98 1.44"}, "path": {"about": "Energies here are r²SCAN's with the quicker settings, over form A, which is the lowest with the final ones. These hops can be repeated without end, and each round advances the guest by 2.56 Å along [1 -1 0] on average.", "forms": {"A": {"energy, eV": 0.0, "form": "The guest lies off the sites, 1.7 Å from the nearest."}, "B": {"energy, eV": 0.54, "form": "The guest lies off the sites, 1.41 Å from the nearest."}}, "hops": [{"from": "A", "to": "B", "in which": "an atom of N moves 0.57 Å", "top, eV": 0.55}, {"from": "B", "to": "B", "in which": "the guest moves 2.35 Å", "top, eV": 2.11}, {"from": "B", "to": "A", "in which": "an atom of N moves 0.57 Å", "top, eV": 0.55}]}, "run_times": ["r²SCAN relaxation of the perfect supercell, in our DFT code (128 atoms): 78 s on 16 vCPUs (AMD EPYC).", "r²SCAN single points at the full cutoff, on the fine mesh with a search for lower electronic states, and on the coarse mesh, in our DFT code, 6 runs (128 to 129 atoms): 542 to 2,480 s each on 16 vCPUs (AMD EPYC, Intel Xeon).", "single points in PBEsol, RPBE, optB86b-vdW, in our DFT code, 2 runs (128 to 129 atoms): 111 to 1,974 s each on 8 vCPUs (AMD EPYC, Intel Xeon).", "relaxations of a reference crystal or molecule in each functional, in our DFT code, 8 runs (1 to 8 atoms): 6 to 19 s each on 8 vCPUs (AMD EPYC).", "a search for forms and paths with the learned potential PET-OMat-S 1.0, which only proposes structures (129 atoms): 2,295 s on 8 vCPUs (AMD EPYC).", "a stretch of the search for the lowest path, which is many r²SCAN relaxations and elastic bands, in our DFT code, 8 runs (129 atoms): 2,524 to 4,860 s each on 16 vCPUs (AMD EPYC, Intel Xeon).", "single points in HSE06, in our DFT code (129 atoms): 52 s on one H100."]}